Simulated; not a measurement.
{"formula": "Sr3Zn4", "space_group": "Immm", "property": "Bader charges", "method": {"name": "r²SCAN, with Bader's analysis of the density", "program": "our DFT code", "known_error": "In our tests on over 100 crystals, our DFT code's and VASP's mean charges of an element differed by 0.01 e in the median, and by about 0.3 e at most, in perchlorates, where our DFT code's match a calculation with all the electrons."}, "notes": ["Sites are numbered by element in the order of the structure's list, and are given only where an element's atoms differ by 0.05 e or more.", "A Bader charge is not an oxidation state: in a salt it's usually smaller, and in an alloy it also counts how the atoms share the space.", "Our own script averages the atoms' charges, and gives any maximum of the density on a bond between two like atoms of a non-metal or metalloid to those atoms.", "Electrons between the atoms, as in an electride, count as an atom's unless the density has a maximum there."], "caution": "The crystal's structure or ground state is in some doubt; see the notes after the results.", "values": {"mean_charges_e": {"Sr": 1.27, "Zn": -0.95}, "charges_of_unlike_sites_e": {"Sr1": 1.35, "Sr2": 1.23, "Zn1": -0.74, "Zn2": -1.16}, "mean_basin_volumes_Å3": {"Sr": 23.5, "Zn": 32.7}}, "structure": {"cell": {"a": 4.557, "b": 4.462, "c": 19.8}, "sites": [["Sr", "2a", 0, 0, 0], ["Sr", "4j", 0.5, 0, 0.1832], ["Zn", "4i", 0, 0, 0.4361], ["Zn", "4j", 0.5, 0, 0.3699]], "relaxed_in": "r²SCAN", "starting_structure": "a guess, made by putting other elements into another crystal's structure, and relaxing or resizing it with learned potentials"}, "ground_state": {"method": "r²SCAN", "program": "our DFT code", "energy_above_hull_meV_per_atom": 2, "magnetic_order": "none"}, "notes_on_the_results": {"notes": ["The remaining notes are on the crystal's structure and ground state.", "Learned potentials relaxed some other structures of this formula and put them higher, and DFT didn't calculate them, so one may still be lower."]}, "run_times": {"this_property": ["Our DFT code, r²SCAN single point with Bader charges (7 atoms, 480 k-points): 22 s on 4 vCPUs (AMD EPYC)."]}}